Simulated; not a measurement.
{"series": "Ti at the Σ7 (321)[-111] symmetric tilt boundary of fcc metals", "what_changes": "the host", "about": "These values are gathered from the members' own records, and the series may have further members that aren't given here. A pair of members is compared in the methods that have both. The methods disagree on it if two put it in opposite orders, each by more than any stated margin, and it's otherwise too close to tell if one is within that margin. Signs are counted likewise. A percentage is null where the mean size is within the margin. Agreement between methods doesn't show that they're right.", "quantities": [{"quantity": "segregation energy, in eV: the guest's lowest form at the boundary less its lowest in the bulk, so negative where it's bound", "methods_and_checks": ["r²SCAN relaxations, from a learned potential's search, with the other methods as single points on those structures, scaled to their own lattices. They're at 0 K, with one guest in a small periodic cell. In our tests on 14 cases in metals, twice the area moved the lowest segregation energy by 0.04 eV on average (6% of the mean size, and at most 0.20 eV), and the change in the work of separation by 0.05 eV on average (5% of the mean size, and at most 0.39 eV). Harder searches on other potentials found a form over 0.05 eV lower, in the bulk or at the boundary, in none of 40 random cases, and on the faces in 1 of 40. This sort missed its lab check, of segregation energies in metals. Differences between guests' enthalpies in one metal were off by 0.43 eV, or 139% of their measured size. The median of three of our higher-energy boundaries stood for a polycrystal. Ours is the lowest site's energy at 0 K, while a measurement is made hot, and averages over many sites."], "members": [{"member": "Cu", "r²SCAN": -0.58, "PBEsol": -0.58, "RPBE": -0.47}, {"member": "Rh", "r²SCAN": -0.02, "PBEsol": -0.05, "RPBE": -0.03}, {"member": "Ir", "r²SCAN": -0.03, "PBEsol": -0.04, "RPBE": -0.04}], "agreement": {"margin": 0.05, "all methods": {"on_each_member's_sign": {"agree": 1, "disagree": 0, "too_close_to_tell": 2}, "on_each_pair's_order": {"agree": 2, "disagree": 0, "too_close_to_tell": 1}}, "PBEsol against r²SCAN": {"on_each_member's_sign": {"agree": 1, "disagree": 0, "too_close_to_tell": 2}, "on_each_pair's_order": {"agree": 2, "disagree": 0, "too_close_to_tell": 1}, "mean_difference": -0.0133, "mean_absolute_difference_as_percent_of_the_mean_size": 6.3, "mean_absolute_difference_in_changes_between_members_as_percent_of_their_mean_size": 5.4}, "RPBE against r²SCAN": {"on_each_member's_sign": {"agree": 1, "disagree": 0, "too_close_to_tell": 2}, "on_each_pair's_order": {"agree": 2, "disagree": 0, "too_close_to_tell": 1}, "mean_difference": 0.03, "mean_absolute_difference_as_percent_of_the_mean_size": 20.6, "mean_absolute_difference_in_changes_between_members_as_percent_of_their_mean_size": 21.4}}}, {"quantity": "change in the ideal work of separation, in eV for each guest, when the boundary is parted into two free faces, with the guest in its lowest form on or just under either face", "methods_and_checks": ["r²SCAN relaxations, from a learned potential's search, with the other methods as single points on those structures, scaled to their own lattices. They're at 0 K, with one guest in a small periodic cell. In our tests on 14 cases in metals, twice the area moved the lowest segregation energy by 0.04 eV on average (6% of the mean size, and at most 0.20 eV), and the change in the work of separation by 0.05 eV on average (5% of the mean size, and at most 0.39 eV). Harder searches on other potentials found a form over 0.05 eV lower, in the bulk or at the boundary, in none of 40 random cases, and on the faces in 1 of 40. This sort passed its lab check, of the sign of a guest's effect on cohesion in metals. Most of those measurements are loose, and the size of the change is unchecked."], "members": [{"member": "Cu", "r²SCAN": 0.24, "PBEsol": 0.24, "RPBE": 0.15}, {"member": "Rh", "note": "In r²SCAN, on the faces, the cell without the guest is magnetic, which may be an artefact.", "r²SCAN": -0.3, "PBEsol": -0.26, "RPBE": -0.26}, {"member": "Ir", "r²SCAN": -0.34, "PBEsol": -0.33, "RPBE": -0.3}], "agreement": {"margin": 0.05, "all methods": {"on_each_member's_sign": {"agree": 3, "disagree": 0}, "on_each_pair's_order": {"agree": 2, "disagree": 0, "too_close_to_tell": 1}}, "PBEsol against r²SCAN": {"on_each_member's_sign": {"agree": 3, "disagree": 0}, "on_each_pair's_order": {"agree": 2, "disagree": 0, "too_close_to_tell": 1}, "mean_difference": 0.0167, "mean_absolute_difference_as_percent_of_the_mean_size": 5.7, "mean_absolute_difference_in_changes_between_members_as_percent_of_their_mean_size": 6.9}, "RPBE against r²SCAN": {"on_each_member's_sign": {"agree": 3, "disagree": 0}, "on_each_pair's_order": {"agree": 2, "disagree": 0, "too_close_to_tell": 1}, "mean_difference": -0.00333, "mean_absolute_difference_as_percent_of_the_mean_size": 19.3, "mean_absolute_difference_in_changes_between_members_as_percent_of_their_mean_size": 22.4}}}]}